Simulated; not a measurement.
{"material": "P6/mmm ZrB₂(0001) on P4/nmm Bi₂OS₂(001)", "family": "metals on semiconductors and insulators", "design": {"substrate": "Bi2OS2", "film": "ZrB2", "fit": 1}, "method": "One abrupt interface between two stoichiometric slabs in vacuum, at 0 K, with the film strained to the substrate. Indices are on the axes of each space group's standard setting. Each crystal was relaxed beforehand in r²SCAN+rVV10 in VASP. The learned potential PET-MAD ranked its faces and endings, and with D3 chose the arrangement, and but for magnetic metals and some other magnets set the film's thinning and inner displacements and each slab's far face, which DFT holds as they are. r²SCAN+rVV10 in our DFT code (PAW, 480 eV, dipole correction) relaxed up to 6 Å on each side of the interface, and the same atoms of each slab alone, for up to three pairs of endings. The values are those of the pair with the highest work of separation less the cost of its two cuts, which is the potential's less what the bare slabs gain in DFT. Band edges are those of the unstrained bulk crystals in HSE06, plus any spin–orbit shift, lined up by the atoms' potentials in each slab's middle, and followed to the interface along any field there. The spin–orbit shifts of Bi₂OS₂ are HSE06's own, on that build. They're how far the whole zone's edges move, against the mean potential, when the coupling is turned on.", "check_against_measurements": {"summary": "The barriers were compared with published measurements on 249 pairs, whatever face was measured and with a pair's two barriers related by its measured gap, and were 0.45 eV off for electrons and 0.53 for holes (root mean square), with the largest misses on wide gaps. Their differences between two substrates under one metal beat predicting none, though for electrons only narrowly without the gaps of over 5 eV, but those between two metals on one substrate didn't: they were 0.44 eV off against 0.38, though 70% of those measured at 0.2 eV or more had the right sign. The works were compared with those of 62 pairs, mostly from liquid drops on ceramics or glass and then raised by 28% (the median by which the solid metals' calculated surface energies exceed their liquids' measured surface tensions), and were 0.76 J/m² too high on average, most of all on nitrides, SiC and diamond, and their differences were worse than predicting none (1.04 against 0.54 J/m²). The dipole is unchecked. Where two metals' barriers were calculated to differ by 0.65 eV or more, the measured difference was typically a third of that, so a ranking of metals is the calculation's, and may not hold in real contacts. The 25 electron barriers that were calculated at 0.6 eV or less, with 1.5 eV or more for holes, were 0.5 eV too low on average. About a fifth of the library was added after this comparison: most of its magnets, ordered alloys and semimetals, every crystal of over 24 atoms, and those with Pr, Nd or a noble gas. Eleven electron barriers with those metals, seven of them Cr's, were then 0.77 eV off, or 0.43 without Cr on BN, which was 2.2 eV too low. Three more were stopped unfinished.", "properties": {"electron barrier": {"bar": "missed, with an error in a change of substrate of 0.63 eV, against a bar of 0.40 and 1.31 for predicting no change", "least_change_taken_as_resolved": "0.65 eV"}, "hole barrier": {"bar": "missed, with an error in a change of substrate of 0.80 eV, against a bar of 0.40 and 1.71 for predicting no change", "least_change_taken_as_resolved": "0.8 eV"}}, "failed": {"a barrier's change between two metals on one substrate": "an error of 0.44 eV, against a bar of 0.40 and 0.38 for predicting no change", "work of separation": "an error in a change of 1.04 J/m², against a bar of 0.45 and 0.54 for predicting no change"}}, "known_limit": "Against measurements of liquid metals on crystals with a gap, this method's works of separation did worse than predicting no change. They are those of ideal, clean faces, and can be many times the measured ones, above all on diamond, SiC and nitrides.", "warnings": ["Nothing tests how far the two crystals would react in time, or whether this interface could be grown. Other faces, endings or oxygen contents can give very different values."], "caution": "Some of these results are doubtful; see the notes after them.", "substrate": {"formula": "Bi2OS2", "space_group": "P4/nmm", "lattice_lengths_A": [3.951, 3.951, 13.92], "face": "(001)", "cells_in_the_ending": 1, "outer_planes_before_relaxing": "S, Bi at 0.4 Å, S at 2.9 Å", "on_the_relaxed_bare_face": "each element's outermost atom lies at a depth of 0.0 Å for S, 0.3 Å for Bi and 5.4 Å for O", "hse06_gap_eV": 0.66, "r2scan_rvv10_gap_without_spin_orbit_coupling_eV": 1.16, "spin_orbit_coupling_included": true, "bare_ionisation_energy_eV": 5.42, "bare_electron_affinity_eV": 4.76}, "film": {"formula": "ZrB2", "space_group": "P6/mmm", "lattice_lengths_A": [3.165, 3.165, 3.547], "face": "(0001)", "cells_in_the_ending": 1, "outer_planes_before_relaxing": "Zr, B₂ at 1.8 Å", "on_the_relaxed_bare_face": "each element's outermost atom lies at a depth of 0.0 Å for Zr and 1.7 Å for B", "note": "The lattice lengths are the unstrained crystal's, and the bare levels the strained film's.", "bare_work_function_eV": 4.7}, "fit": "9 cells of ZrB₂(0001) on 5 of Bi₂OS₂(001), with [1-100] along [110], in 78.0 Å² and 208 atoms; the film is strained by +1.9% and −1.9% in the plane and +0.2% along its normal", "values": {"electron_barrier_eV": null, "hole_barrier_eV": null, "work_of_separation_J_per_m2": 3.45, "shortest_distance_across_A": 2.52, "interface_dipole_eV": null}, "standard_errors": {"electron_barrier_eV": null, "hole_barrier_eV": null, "interface_dipole_eV": null}, "definitions": {"electron_barrier_eV": "The substrate's conduction edge less the Fermi level.", "hole_barrier_eV": "The Fermi level less the substrate's valence edge.", "work_of_separation_J_per_m2": "The energy to part the interface into two relaxed slabs, with the film still strained.", "shortest_distance_across_A": "The shortest distance between an atom of the substrate and one of the film.", "interface_dipole_eV": "How far joining raises the film's levels against the substrate's, from where a common vacuum level puts them.", "standard_errors": "Rough allowances for tied endings, a field in a slab, charge in r²SCAN's bands or a semimetal's gap on the k-mesh. They aren't statistical, and leave out the method's own error."}, "search": ["the learned potential PET-MAD, with D3's dispersion, relaxed 32 placings of 2 pairs of endings, and has a work of separation of 3.60 J/m² for this one", "Bi₂OS₂ ends, before relaxing and in one cell of its face, in S, Bi at 0.4 Å, S at 2.9 Å", "ZrB₂ ends, before relaxing and in one cell of its face, in Zr, B₂ at 1.8 Å"], "other_endings": [], "bonding": "shortest distance across 2.52 Å (Zr–S, the film's atom first); contacts within 1.17 times their covalent radii and 0.7 Å of both atoms' shortest: Zr–S 19.2 per nm² at 2.52–2.70 Å, Zr–Bi 5.1 per nm² at 2.97–3.19 Å", "structure": {"cell_A": [[3.951, 3.951, 0.0], [-11.852, 7.902, 0.0], [0.0, 0.0, 53.76]], "symbols": "S Bi S Bi O O Bi S Bi S S Bi S Bi O O Bi S Bi S S Bi S Bi O O Bi S Bi S S Bi S Bi O O Bi S Bi S S Bi S Bi O O Bi S Bi S S Bi S Bi O O Bi S Bi S S Bi S Bi O O Bi S Bi S S Bi S Bi O O Bi S Bi S S Bi S Bi O O Bi S Bi S S Bi S Bi O O Bi S Bi S B B Zr B B Zr B B Zr B B Zr B B Zr B B Zr B B Zr B B Zr B B Zr B B Zr B B Zr B B Zr B B Zr B B Zr B B Zr B B Zr B B Zr B B Zr B B Zr B B Zr B B Zr B B Zr B B Zr B B Zr B B Zr B B Zr B B Zr B B Zr B B Zr B B Zr B B Zr B B Zr B B Zr B B Zr B B Zr B B Zr", "substrate_atoms": 100, "positions_from_the_learned_potential_A": [[-7.9, 9.88, 6.87], [-5.93, 7.9, 7.21], [-5.93, 7.9, 9.7], [-7.9, 9.88, 11.03], [-7.9, 7.9, 12.29], [-5.93, 9.88, 12.29], [-5.93, 7.9, 13.54], [-7.9, 9.88, 14.89], [-7.9, 9.88, 17.4], [-5.93, 7.9, 17.76], [-7.9, 9.88, 20.74], [-5.93, 7.9, 21.1], [-5.93, 7.9, 23.6], [-7.9, 9.88, 24.95], [-7.9, 7.9, 26.21], [-5.93, 9.88, 26.21], [-5.93, 7.9, 27.46], [-7.88, 9.9, 28.98], [-9.19, 6.39, 31.14], [-3.01, 8.03, 32.87], [-3.95, 5.93, 6.87], [-1.98, 3.95, 7.21], [-1.97, 3.95, 9.7], [-3.95, 5.93, 11.03], [-3.95, 3.95, 12.29], [-1.98, 5.93, 12.29], [-1.98, 3.95, 13.54], [-3.95, 5.93, 14.89], [-3.95, 5.93, 17.4], [-1.98, 3.95, 17.76], [-3.95, 5.93, 20.74], [-1.98, 3.95, 21.1], [-1.98, 3.95, 23.6], [-3.95, 5.93, 24.95], [-3.95, 3.95, 26.21], [-1.98, 5.93, 26.21], [-1.98, 3.95, 27.46], [-3.76, 5.93, 29.08], [-1.89, 6.09, 30.76], [-1.52, 2.81, 32.82], [-7.9, 5.93, 6.87], [-1.98, 7.9, 7.21], [-5.93, 3.95, 9.7], [-7.9, 5.93, 11.03], [-3.95, 7.9, 12.29], [-5.93, 5.93, 12.29], [-1.98, 7.9, 13.54], [-7.9, 5.93, 14.89], [-7.9, 5.93, 17.4], [-1.98, 7.9, 17.76], [-7.9, 5.93, 20.74], [-1.98, 7.9, 21.1], [-1.98, 7.9, 23.6], [-7.9, 5.93, 24.95], [-3.95, 7.9, 26.21], [-5.93, 5.93, 26.21], [-1.98, 7.9, 27.46], [-7.98, 5.85, 28.93], [-6.2, 7.19, 32.02], [-3.86, 4.92, 32.85], [0.0, 1.98, 6.87], [-9.89, 7.9, 7.21], [-9.88, 7.9, 9.7], [-0.0, 1.98, 11.03], [0.0, 0.0, 12.29], [1.98, 1.98, 12.29], [-9.88, 7.9, 13.54], [-0.0, 1.98, 14.89], [-0.0, 1.98, 17.4], [-9.88, 7.9, 17.76], [-0.0, 1.98, 20.74], [-9.88, 7.9, 21.1], [-9.88, 7.9, 23.6], [-0.0, 1.98, 24.95], [0.0, 0.0, 26.21], [1.98, 1.98, 26.21], [-9.88, 7.9, 27.46], [0.06, 1.97, 28.89], [-9.89, 9.61, 30.6], [-8.11, 9.3, 32.94], [0.0, 5.93, 6.87], [1.97, 3.95, 7.21], [1.98, 3.95, 9.7], [-0.0, 5.93, 11.03], [-0.0, 3.95, 12.29], [-1.98, 1.98, 12.29], [1.98, 3.95, 13.54], [-0.0, 5.93, 14.89], [-0.0, 5.93, 17.4], [1.98, 3.95, 17.76], [-0.0, 5.93, 20.74], [1.98, 3.95, 21.1], [1.98, 3.95, 23.6], [-0.0, 5.93, 24.95], [-0.0, 3.95, 26.21], [-1.98, 1.98, 26.21], [1.98, 3.95, 27.46], [-0.12, 6.02, 28.91], [0.95, 4.54, 32.14], [-11.25, 8.39, 32.94], [0.09, 2.26, 46.89], [-1.65, 2.72, 46.89], [-1.22, 0.96, 45.25], [0.09, 2.27, 43.46], [-1.65, 2.72, 43.46], [-1.22, 0.96, 41.7], [0.09, 2.27, 39.92], [-1.65, 2.72, 39.92], [-1.22, 0.96, 38.16], [0.09, 2.27, 36.39], [-1.66, 2.71, 36.4], [-1.21, 0.97, 34.68], [-2.11, 4.46, 46.89], [-3.84, 4.92, 46.89], [-3.42, 3.15, 45.25], [-2.1, 4.46, 43.46], [-3.85, 4.91, 43.46], [-3.41, 3.15, 41.7], [-2.1, 4.47, 39.92], [-3.85, 4.91, 39.92], [-3.42, 3.15, 38.15], [-2.12, 4.45, 36.38], [-3.86, 4.91, 36.38], [-3.39, 3.14, 34.62], [0.97, 5.34, 46.89], [-0.77, 5.8, 46.89], [-0.34, 4.03, 45.25], [0.97, 5.34, 43.46], [-0.78, 5.79, 43.46], [-0.34, 4.03, 41.7], [0.97, 5.34, 39.92], [-0.78, 5.79, 39.92], [-0.35, 4.03, 38.15], [0.97, 5.35, 36.39], [-0.78, 5.8, 36.37], [-0.35, 4.02, 34.75], [-4.3, 6.65, 46.89], [-6.04, 7.11, 46.89], [-5.61, 5.35, 45.25], [-4.3, 6.66, 43.46], [-6.04, 7.11, 43.46], [-5.61, 5.35, 41.7], [-4.3, 6.66, 39.92], [-6.04, 7.11, 39.92], [-5.61, 5.34, 38.15], [-4.3, 6.66, 36.37], [-6.04, 7.1, 36.39], [-5.63, 5.35, 34.65], [-5.18, 3.58, 46.89], [-2.97, 7.99, 46.89], [-2.54, 6.22, 45.25], [-5.18, 3.59, 43.46], [-2.97, 7.99, 43.46], [-2.54, 6.23, 41.7], [-5.17, 3.59, 39.92], [-2.97, 7.99, 39.92], [-2.54, 6.22, 38.14], [-5.18, 3.59, 36.36], [-2.98, 7.99, 36.39], [-2.57, 6.23, 34.66], [-6.5, 8.85, 46.89], [-8.23, 9.31, 46.89], [-7.81, 7.54, 45.25], [-6.49, 8.85, 43.46], [-8.24, 9.3, 43.46], [-7.8, 7.54, 41.7], [-6.49, 8.86, 39.92], [-8.24, 9.3, 39.92], [-7.8, 7.54, 38.16], [-6.5, 8.85, 36.4], [-8.24, 9.3, 36.42], [-7.79, 7.55, 34.73], [-7.38, 5.77, 46.89], [-9.11, 6.23, 46.89], [-4.73, 8.42, 45.25], [-7.37, 5.78, 43.46], [-9.12, 6.23, 43.46], [-4.73, 8.42, 41.7], [-7.37, 5.78, 39.92], [-9.12, 6.23, 39.92], [-4.73, 8.42, 38.16], [-7.37, 5.77, 36.39], [-9.11, 6.22, 36.4], [-4.73, 8.43, 34.68], [-8.69, 11.04, 46.89], [1.42, 3.6, 46.89], [-10.0, 9.74, 45.25], [-8.69, 11.05, 43.46], [1.42, 3.6, 43.46], [-10.0, 9.74, 41.7], [-8.69, 11.05, 39.92], [1.42, 3.6, 39.92], [-10.0, 9.74, 38.16], [-8.68, 11.05, 36.39], [1.42, 3.6, 36.4], [-9.99, 9.74, 34.68], [-9.57, 7.97, 46.89], [-11.31, 8.43, 46.89], [-6.93, 10.61, 45.25], [-9.56, 7.98, 43.46], [-11.31, 8.42, 43.46], [-6.93, 10.62, 41.7], [-9.56, 7.98, 39.92], [-11.31, 8.42, 39.92], [-6.93, 10.62, 38.16], [-9.56, 7.99, 36.4], [-11.3, 8.43, 36.42], [-6.93, 10.62, 34.72]], "relaxed_positions_A": [[-7.9, 9.88, 6.87], [-5.93, 7.9, 7.21], [-5.93, 7.9, 9.7], [-7.9, 9.88, 11.03], [-7.9, 7.9, 12.29], [-5.93, 9.88, 12.29], [-5.93, 7.9, 13.54], [-7.9, 9.88, 14.89], [-7.9, 9.88, 17.4], [-5.93, 7.9, 17.76], [-7.9, 9.88, 20.74], [-5.93, 7.9, 21.1], [-5.93, 7.9, 23.6], [-7.9, 9.88, 24.95], [-7.9, 7.9, 26.21], [-5.93, 9.88, 26.21], [-5.93, 7.9, 27.46], [-7.89, 9.89, 28.96], [-9.69, 6.29, 30.77], [-2.98, 7.96, 32.9], [-3.95, 5.93, 6.87], [-1.98, 3.95, 7.21], [-1.97, 3.95, 9.7], [-3.95, 5.93, 11.03], [-3.95, 3.95, 12.29], [-1.98, 5.93, 12.29], [-1.98, 3.95, 13.54], [-3.95, 5.93, 14.89], [-3.95, 5.93, 17.4], [-1.98, 3.95, 17.76], [-3.95, 5.93, 20.74], [-1.98, 3.95, 21.1], [-1.98, 3.95, 23.6], [-3.95, 5.93, 24.95], [-3.95, 3.95, 26.21], [-1.98, 5.93, 26.21], [-1.98, 3.95, 27.46], [-3.84, 5.95, 29.03], [-2.01, 5.99, 30.77], [-1.43, 2.85, 32.95], [-7.9, 5.93, 6.87], [-1.98, 7.9, 7.21], [-5.93, 3.95, 9.7], [-7.9, 5.93, 11.03], [-3.95, 7.9, 12.29], [-5.93, 5.93, 12.29], [-1.98, 7.9, 13.54], [-7.9, 5.93, 14.89], [-7.9, 5.93, 17.4], [-1.98, 7.9, 17.76], [-7.9, 5.93, 20.74], [-1.98, 7.9, 21.1], [-1.98, 7.9, 23.6], [-7.9, 5.93, 24.95], [-3.95, 7.9, 26.21], [-5.93, 5.93, 26.21], [-1.98, 7.9, 27.46], [-8.05, 5.92, 28.86], [-6.86, 6.65, 32.27], [-3.81, 4.93, 33.02], [0.0, 1.98, 6.87], [-9.89, 7.9, 7.21], [-9.88, 7.9, 9.7], [0.0, 1.98, 11.03], [0.0, 0.0, 12.29], [1.98, 1.98, 12.29], [-9.88, 7.9, 13.54], [0.0, 1.98, 14.89], [0.0, 1.98, 17.4], [-9.88, 7.9, 17.76], [0.0, 1.98, 20.74], [-9.88, 7.9, 21.1], [-9.88, 7.9, 23.6], [0.0, 1.98, 24.95], [0.0, 0.0, 26.21], [1.98, 1.98, 26.21], [-9.88, 7.9, 27.46], [0.07, 1.93, 28.95], [-9.93, 9.51, 30.7], [-7.94, 9.24, 33.06], [0.0, 5.93, 6.87], [1.97, 3.95, 7.21], [1.98, 3.95, 9.7], [0.0, 5.93, 11.03], [0.0, 3.95, 12.29], [-1.98, 1.98, 12.29], [1.98, 3.95, 13.54], [0.0, 5.93, 14.89], [0.0, 5.93, 17.4], [1.98, 3.95, 17.76], [0.0, 5.93, 20.74], [1.98, 3.95, 21.1], [1.98, 3.95, 23.6], [0.0, 5.93, 24.95], [0.0, 3.95, 26.21], [-1.98, 1.98, 26.21], [1.98, 3.95, 27.46], [-0.18, 5.98, 28.95], [0.93, 4.74, 32.28], [-11.16, 8.39, 33.08], [0.15, 2.27, 47.08], [-1.59, 2.73, 47.08], [-1.16, 0.96, 45.45], [0.15, 2.28, 43.66], [-1.6, 2.72, 43.66], [-1.16, 0.96, 41.89], [0.15, 2.28, 40.12], [-1.6, 2.72, 40.11], [-1.16, 0.97, 38.35], [0.16, 2.27, 36.57], [-1.6, 2.72, 36.58], [-1.13, 0.98, 34.85], [-2.05, 4.46, 47.08], [-3.79, 4.92, 47.08], [-3.36, 3.16, 45.45], [-2.04, 4.47, 43.66], [-3.79, 4.92, 43.66], [-3.36, 3.16, 41.89], [-2.04, 4.47, 40.12], [-3.79, 4.92, 40.11], [-3.36, 3.16, 38.34], [-2.06, 4.47, 36.55], [-3.8, 4.91, 36.55], [-3.32, 3.16, 34.79], [1.02, 5.34, 47.08], [-0.71, 5.8, 47.08], [-0.28, 4.03, 45.45], [1.03, 5.35, 43.66], [-0.72, 5.8, 43.66], [-0.28, 4.04, 41.89], [1.03, 5.35, 40.12], [-0.72, 5.8, 40.11], [-0.28, 4.04, 38.34], [1.03, 5.35, 36.56], [-0.72, 5.8, 36.55], [-0.27, 4.03, 34.91], [-4.24, 6.66, 47.08], [-5.98, 7.12, 47.08], [-5.55, 5.35, 45.45], [-4.24, 6.66, 43.66], [-5.99, 7.11, 43.66], [-5.55, 5.35, 41.89], [-4.24, 6.67, 40.12], [-5.99, 7.11, 40.11], [-5.55, 5.35, 38.34], [-4.24, 6.67, 36.55], [-5.98, 7.11, 36.58], [-5.57, 5.33, 34.83], [-5.12, 3.59, 47.08], [-2.91, 8.0, 47.08], [-2.48, 6.23, 45.45], [-5.12, 3.59, 43.66], [-2.91, 7.99, 43.66], [-2.48, 6.23, 41.89], [-5.12, 3.59, 40.12], [-2.91, 7.99, 40.11], [-2.48, 6.23, 38.33], [-5.11, 3.59, 36.54], [-2.92, 7.99, 36.56], [-2.51, 6.24, 34.82], [-6.44, 8.85, 47.08], [-8.18, 9.31, 47.08], [-7.75, 7.55, 45.45], [-6.43, 8.86, 43.66], [-8.18, 9.31, 43.66], [-7.75, 7.55, 41.89], [-6.43, 8.86, 40.12], [-8.18, 9.31, 40.11], [-7.74, 7.54, 38.35], [-6.43, 8.86, 36.59], [-8.18, 9.32, 36.61], [-7.75, 7.56, 34.95], [-7.32, 5.78, 47.08], [-9.05, 6.24, 47.08], [-4.67, 8.42, 45.45], [-7.31, 5.79, 43.66], [-9.06, 6.23, 43.66], [-4.67, 8.43, 41.89], [-7.31, 5.79, 40.12], [-9.06, 6.24, 40.11], [-4.67, 8.42, 38.35], [-7.32, 5.77, 36.57], [-9.06, 6.23, 36.6], [-4.66, 8.46, 34.82], [-8.63, 11.05, 47.08], [1.48, 3.61, 47.08], [-9.94, 9.74, 45.45], [-8.63, 11.05, 43.66], [1.48, 3.6, 43.66], [-9.94, 9.74, 41.89], [-8.63, 11.06, 40.12], [1.48, 3.6, 40.11], [-9.94, 9.75, 38.35], [-8.62, 11.07, 36.58], [1.49, 3.61, 36.58], [-9.9, 9.73, 34.83], [-9.51, 7.98, 47.08], [-11.25, 8.43, 47.08], [-6.87, 10.62, 45.45], [-9.51, 7.98, 43.66], [-11.25, 8.43, 43.66], [-6.87, 10.62, 41.89], [-9.51, 7.98, 40.12], [-11.25, 8.43, 40.11], [-6.87, 10.62, 38.35], [-9.51, 8.0, 36.59], [-11.25, 8.44, 36.59], [-6.86, 10.63, 34.89]], "largest_force_eV_per_A": 0.079}, "notes_on_the_results": {"warnings": ["The Fermi level has reached r²SCAN's own conduction band, whose carriers hold it back, so the barriers are less sure. The edges are read just behind the relaxed atoms.", "The joined cell has rearranged, moving an atom of S in Bi₂OS₂ by 3.2 Å, and another search could end elsewhere.", "The crystals have begun to react or mix, and the values include that. These atoms have lost at least half of their shortest bonds to their own crystal, and are bonded to the other: 4 S of Bi₂OS₂ (from Bi to Zr) and 2 Bi of Bi₂OS₂ (from S to Zr).", "The comparison with measurements had no search of the whole zone, and took every spin–orbit shift from r²SCAN, so it doesn't test how the edges of Bi₂OS₂ are found here."], "why_null": "Values of electron_barrier_eV, hole_barrier_eV and interface_dipole_eV that aren't known to be sound are left out."}, "run_times": ["structure search with the learned potential PET-MAD and D3 (208 atoms): 405 s on 16 vCPUs (Intel Xeon).", "r²SCAN+rVV10 potentials and edges of a bulk crystal in our DFT code (10 atoms): 5 s on 16 vCPUs (AMD EPYC).", "HSE06 band edges of a bulk crystal in our DFT code (10 atoms): 9 s on 16 vCPUs (AMD EPYC).", "r²SCAN+rVV10 relaxation of a slab in our DFT code, 3 runs (100 to 208 atoms): 90 to 2,169 s each on 16 vCPUs (Intel Xeon).", "r²SCAN+rVV10 single point of a slab in our DFT code, 3 runs (100 to 208 atoms): 72 to 590 s each on 16 vCPUs (Intel Xeon).", "HSE06 band edges of Bi₂OS₂, at listed points and over the zone, in our DFT code (10 atoms): 23 s on 16 vCPUs (Intel Xeon).", "HSE06 band edges of Bi₂OS₂ over the zone, without and with spin–orbit coupling, each started from r²SCAN, in our DFT code (10 atoms): 63 s on 16 vCPUs (Intel Xeon)."]}